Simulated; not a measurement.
{"formula": "Cs2NaIrH6", "space_group": "P-3m1", "property": "effective masses", "method": {"name": "r²SCAN without spin–orbit coupling or phonons, as the bare bands' conductivity masses, averaged over each edge's carriers at 300 K", "program": "Our DFT code and BoltzTraP2 26.3.1"}, "notes": ["A carrier's mass is the harmonic mean over directions.", "The distance to the next band is the least at one k-point, among the states within 0.1 eV of the edge.", "Spin–orbit coupling on its heavy atoms can change the masses markedly.", "Spin–orbit coupling splits a degenerate valence top, and can make the holes' density-of-states mass lighter.", "Values are capped at 50 mₑ. A heavier mass is only rough, and the interpolation's noise can make it far too light.", "The remaining notes are on the crystal's structure and ground state.", "The gap in r²SCAN is typically 20 to 30% too narrow, by our tests.", "With spin–orbit coupling a gap in r²SCAN is usually too narrow, so it needn't be nearer the real one than the gap without."], "caution": "Some of these results are doubtful; see the notes after them.", "structure": {"cell": {"a": 6.338, "c": 5.601}, "sites": [["Cs", "2d", "1/3", "2/3", 0.2954], ["Na", "1a", 0, 0, 0], ["Ir", "1b", 0, 0, 0.5], ["H", "6i", 0.1269, 0.8731, 0.6694]], "relaxed_in": "r²SCAN", "starting_structure": "a guess, made by putting other elements into another crystal's structure, and relaxing or resizing it with learned potentials"}, "values": {"electron_mass_mₑ": 0.48, "electron_masses_by_direction_mₑ": {"in the ab plane": 0.48, "along c": 0.47}, "electron_density_of_states_mass_mₑ": 0.47, "effective_density_of_conduction_states_at_300_K_per_cm3": 8.1e+18, "conduction_bottom_at": "Γ", "distance_to_the_next_conduction_band_eV": 1.43, "hole_mass_mₑ": 18, "hole_masses_by_direction_mₑ": {"in the ab plane": 12, "along c": "over 50"}, "hole_density_of_states_mass_mₑ": 26, "effective_density_of_valence_states_at_300_K_per_cm3": 3.3e+21, "valence_top_at": "Γ", "distance_to_the_next_valence_band_eV": 0.0}, "ground_state": {"method": "r²SCAN", "program": "our DFT code", "energy_above_hull_meV_per_atom": 0, "magnetic_order": "none"}, "repeats": [{"of": "a calculation of effective masses", "report": ["Carrier masses, on the structure that our DFT code relaxed, by BoltzTraP2 on VASP's bands in r²SCAN without spin–orbit coupling, whose gap is 3.01 eV. They are averaged over the carriers in all of a band edge's valleys at 300 K, with one relaxation time.", "Electrons, whose edge lies at Γ: 0.48 mₑ in the ab plane and 0.47 along c, with a harmonic mean of 0.48. Their density-of-states mass, with all bands and valleys, is 0.47 mₑ. At the edge's own wavevector, the next band lies 1.98 eV higher. Among the states within 0.1 eV of the edge, that vertical distance falls to about 1.44 eV.", "Holes, whose edge lies at Γ: 11.8 mₑ in the ab plane and 750 along c, with a harmonic mean of 17.6. Their density-of-states mass, with all bands and valleys, is 26.3 mₑ. Two bands meet at the edge, to within 5 meV.", "A mass over 50 mₑ is only rough, and the interpolation's noise can make it far too light.", "Each run chooses its own uniform k-mesh, which here has 384 points, so part of any difference from another run may be the mesh's."], "run_times": {"this_calculation": ["BoltzTraP2, band interpolation and Boltzmann transport (10 atoms, 4 bands, 170 irreducible k-points): 5 s on 4 vCPUs (Intel Xeon)."]}}], "notes_on_the_results": {"notes": ["Holes, whose edge lies at Γ: 11.8 mₑ in the ab plane and 680 along c, with a harmonic mean of 17.5. Their density-of-states mass, with all bands and valleys, is 26.1 mₑ. Two bands meet at the edge, to within 5 meV.", "With spin–orbit coupling the valence top is at A, so the holes' masses may differ from these."], "on_the_method": {"known_error": "We have no test on bands as narrow as its holes', whose masses depend strongly on the functional, and whose real carriers often hop as small polarons."}}, "run_times": {"this_property": ["Our DFT code, r²SCAN single point with band energies, 3 runs (10 atoms, 4×4×4 k-mesh): from 6 s (bands at 1 k-point) to 10 s (bands at 51 k-points) on 4 vCPUs, summing to 23 s.", "Our DFT code, r²SCAN single point with band energies, 3 runs (10 atoms, 4×4×4 k-mesh): from 3 s (bands at 125 k-points) to 9 s (bands at 320 k-points) on 16 vCPUs, summing to 19 s.", "BoltzTraP2, band interpolation and Boltzmann transport (10 atoms, 4 bands, 181 irreducible k-points): 8 s on 4 vCPUs (Intel Xeon).", "Together these used 7.1 vCPU-minutes."]}}